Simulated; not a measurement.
{"material": "P6₃/mmc Zr(10-11) on I4₁/amd HfSiO₄(100)", "family": "metals on semiconductors and insulators", "design": {"substrate": "HfSiO4", "film": "Zr", "fit": 1}, "method": "One abrupt interface between two stoichiometric slabs in vacuum, at 0 K, with the film strained to the substrate. Indices are on the axes of each space group's standard setting. Each crystal was relaxed beforehand in r²SCAN+rVV10 in VASP. The learned potential PET-MAD ranked its faces and endings, and with D3 chose the arrangement, and but for magnetic metals and some other magnets set the film's thinning and inner displacements and each slab's far face, which DFT holds as they are. r²SCAN+rVV10 in our DFT code (PAW, 480 eV, dipole correction) relaxed up to 6 Å on each side of the interface, and the same atoms of each slab alone, for up to three pairs of endings. The values are those of the pair with the highest work of separation less the cost of its two cuts, which is the potential's less what the bare slabs gain in DFT. Band edges are those of the unstrained bulk crystals in HSE06, plus any spin–orbit shift from r²SCAN in VASP, lined up by the atoms' potentials in each slab's middle, and followed to the interface along any field there.", "check_against_measurements": {"summary": "The barriers were compared with published measurements on 249 pairs, whatever face was measured and with a pair's two barriers related by its measured gap, and were 0.45 eV off for electrons and 0.53 for holes (root mean square), with the largest misses on wide gaps. Their differences between two substrates under one metal beat predicting none, though for electrons only narrowly without the gaps of over 5 eV, but those between two metals on one substrate didn't: they were 0.44 eV off against 0.38, though 70% of those measured at 0.2 eV or more had the right sign. The works were compared with those of 62 pairs, mostly from liquid drops on ceramics or glass and then raised by 28% (the median by which the solid metals' calculated surface energies exceed their liquids' measured surface tensions), and were 0.76 J/m² too high on average, most of all on nitrides, SiC and diamond, and their differences were worse than predicting none (1.04 against 0.54 J/m²). The dipole is unchecked. Where two metals' barriers were calculated to differ by 0.65 eV or more, the measured difference was typically a third of that, so a ranking of metals is the calculation's, and may not hold in real contacts. The 25 electron barriers that were calculated at 0.6 eV or less, with 1.5 eV or more for holes, were 0.5 eV too low on average. About a fifth of the library was added after this comparison: most of its magnets, ordered alloys and semimetals, every crystal of over 24 atoms, and those with Pr, Nd or a noble gas. Eleven electron barriers with those metals, seven of them Cr's, were then 0.77 eV off, or 0.43 without Cr on BN, which was 2.2 eV too low. Three more were stopped unfinished.", "properties": {"electron barrier": {"bar": "missed, with an error in a change of substrate of 0.63 eV, against a bar of 0.40 and 1.31 for predicting no change", "least_change_taken_as_resolved": "0.65 eV"}, "hole barrier": {"bar": "missed, with an error in a change of substrate of 0.80 eV, against a bar of 0.40 and 1.71 for predicting no change", "least_change_taken_as_resolved": "0.8 eV"}}, "failed": {"a barrier's change between two metals on one substrate": "an error of 0.44 eV, against a bar of 0.40 and 0.38 for predicting no change", "work of separation": "an error in a change of 1.04 J/m², against a bar of 0.45 and 0.54 for predicting no change"}}, "known_limit": "Against measurements of liquid metals on crystals with a gap, this method's works of separation did worse than predicting no change. They are those of ideal, clean faces, and can be many times the measured ones, above all on diamond, SiC and nitrides.", "warnings": ["Nothing tests how far the two crystals would react in time, or whether this interface could be grown. Other faces, endings or oxygen contents can give very different values."], "substrate": {"formula": "HfSiO4", "space_group": "I4_1/amd", "lattice_lengths_A": [6.557, 6.557, 5.963], "face": "(100)", "cells_in_the_ending": 1, "outer_planes_before_relaxing": "O₂, Hf₂Si₂O₄ at 1.2 Å, O₂ at 2.4 Å", "on_the_relaxed_bare_face": "each element's outermost atom lies at a depth of 0.0 Å for O, 1.1 Å for Si and 1.2 Å for Hf", "hse06_gap_eV": 7.29, "r2scan_rvv10_gap_without_spin_orbit_coupling_eV": 6.06, "spin_orbit_coupling_included": true, "bare_ionisation_energy_eV": 9.15, "bare_electron_affinity_eV": 1.86}, "film": {"formula": "Zr", "space_group": "P6_3/mmc", "lattice_lengths_A": [3.236, 3.236, 5.14], "face": "(10-11)", "cells_in_the_ending": 1, "outer_planes_before_relaxing": "Zr, Zr at 0.4 Å, Zr at 2.5 Å, Zr at 2.9 Å", "note": "The lattice lengths are the unstrained crystal's, and the bare levels the strained film's.", "bare_work_function_eV": 3.77}, "fit": "4 cells of Zr(10-11) on 2 of HfSiO₄(100), with [1-210] along [010], in 78.2 Å² and 184 atoms; the film is strained by +1.8% and +1.3% in the plane and −1.4% along its normal", "values": {"electron_barrier_eV": 1.84, "hole_barrier_eV": 5.45, "work_of_separation_J_per_m2": 1.71, "shortest_distance_across_A": 2.29, "interface_dipole_eV": 0.07}, "standard_errors": {}, "definitions": {"electron_barrier_eV": "The substrate's conduction edge less the Fermi level.", "hole_barrier_eV": "The Fermi level less the substrate's valence edge.", "work_of_separation_J_per_m2": "The energy to part the interface into two relaxed slabs, with the film still strained.", "shortest_distance_across_A": "The shortest distance between an atom of the substrate and one of the film.", "interface_dipole_eV": "How far joining raises the film's levels against the substrate's, from where a common vacuum level puts them."}, "search": ["the learned potential PET-MAD, with D3's dispersion, relaxed 32 placings, and has a work of separation of 1.91 J/m² for this one", "HfSiO₄ ends, before relaxing and in one cell of its face, in O₂, Hf₂Si₂O₄ at 1.2 Å, O₂ at 2.4 Å", "Zr ends, before relaxing and in one cell of its face, in Zr, Zr at 0.4 Å, Zr at 2.5 Å, Zr at 2.9 Å"], "other_endings": [], "bonding": "shortest distance across 2.29 Å (Zr–O, the film's atom first); contacts within 1.17 times their covalent radii and 0.7 Å of both atoms' shortest: Zr–O 17.9 per nm² at 2.29–2.66 Å, Zr–Hf 2.6 per nm² at 3.08 Å, Zr–Si 5.1 per nm² at 3.10–3.18 Å", "structure": {"cell_A": [[0.0, 6.557, 0.0], [-11.925, 0.0, 0.0], [0.0, 0.0, 44.8]], "symbols": "O O Hf Hf Si Si O O O O O O O O Hf Hf Si Si O O O O O O O O Hf Hf Si Si O O O O O O O O Hf Hf Si Si O O O O O O O O Hf Hf Si Si O O O O O O O O Hf Hf Si Si O O O O O O O O Hf Hf Si Si O O O O O O O O Hf Hf Si Si O O O O O O O O Hf Hf Si Si O O O O O O O O Hf Hf Si Si O O O O O O O O Hf Hf Si Si O O O O O O O O Hf Hf Si Si O O O O O O Zr Zr Zr Zr Zr Zr Zr Zr Zr Zr Zr Zr Zr Zr Zr Zr Zr Zr Zr Zr Zr Zr Zr Zr Zr Zr Zr Zr Zr Zr Zr Zr Zr Zr Zr Zr Zr Zr Zr Zr", "substrate_atoms": 144, "positions_from_the_learned_potential_A": [[-1.24, 3.28, 7.29], [-0.25, 0.0, 7.29], [-4.54, 6.56, 8.53], [-2.91, 3.28, 8.53], [-6.0, 3.28, 8.35], [-1.46, 6.55, 8.35], [-4.85, 2.09, 8.34], [-2.6, 1.18, 8.35], [-4.85, 4.46, 8.34], [-2.6, 5.37, 8.34], [-0.48, 6.56, 9.7], [-1.02, 3.28, 9.7], [-4.08, 6.56, 10.55], [-3.38, 3.28, 10.55], [-1.47, 3.28, 11.75], [-5.98, 6.56, 11.75], [-2.99, 6.56, 11.76], [-4.46, 3.28, 11.76], [-1.92, 5.34, 11.76], [-5.53, 4.49, 11.76], [-1.92, 1.21, 11.76], [-5.54, 2.06, 11.76], [-3.4, 3.28, 12.97], [-4.06, 6.56, 12.97], [-1.08, 3.28, 13.82], [-0.41, 6.56, 13.82], [-4.47, 6.56, 15.04], [-2.98, 3.28, 15.04], [-5.96, 3.28, 15.04], [-1.49, 6.56, 15.04], [-4.89, 2.07, 15.04], [-2.57, 1.21, 15.04], [-4.89, 4.49, 15.04], [-2.57, 5.34, 15.04], [-0.41, 0.0, 16.25], [-1.08, 3.28, 16.25], [-4.06, 6.56, 17.1], [-3.4, 3.28, 17.1], [-1.49, 3.28, 18.32], [-5.96, 6.56, 18.32], [-2.98, 6.56, 18.32], [-4.47, 3.28, 18.32], [-1.9, 5.34, 18.32], [-5.55, 4.49, 18.32], [-1.9, 1.21, 18.32], [-5.55, 2.07, 18.32], [-3.4, 3.28, 19.53], [-4.06, 6.56, 19.53], [-1.08, 3.28, 20.38], [-0.41, 6.56, 20.38], [-4.48, 6.55, 21.54], [-2.99, 3.27, 21.56], [-5.97, 3.28, 21.6], [-1.51, 0.0, 21.56], [-4.9, 2.06, 21.61], [-2.58, 1.21, 21.6], [-4.88, 4.48, 21.61], [-2.57, 5.34, 21.62], [-0.45, 0.05, 22.78], [-1.01, 3.27, 22.87], [-4.11, 0.02, 23.69], [-3.39, 3.22, 23.7], [-1.46, 3.3, 24.93], [-6.01, 6.54, 24.79], [-3.0, 6.54, 24.84], [-4.39, 3.27, 24.94], [-1.91, 5.35, 24.7], [-5.5, 4.49, 25.04], [-1.94, 1.21, 24.98], [-5.45, 2.03, 25.1], [-3.32, 3.46, 26.16], [-3.93, 6.54, 26.21], [-7.2, 3.28, 7.29], [-6.21, 0.0, 7.29], [-10.51, 6.56, 8.53], [-8.87, 3.28, 8.53], [-0.04, 3.28, 8.35], [-7.42, 6.55, 8.35], [-10.82, 2.09, 8.34], [-8.56, 1.18, 8.35], [-10.82, 4.46, 8.34], [-8.56, 5.37, 8.34], [-6.44, 6.56, 9.7], [-6.98, 3.28, 9.7], [-10.04, 6.56, 10.55], [-9.34, 3.28, 10.55], [-7.43, 3.28, 11.75], [-0.02, 6.56, 11.75], [-8.95, 6.56, 11.76], [-10.43, 3.28, 11.76], [-7.88, 5.34, 11.76], [-11.5, 4.49, 11.76], [-7.88, 1.21, 11.76], [-11.5, 2.06, 11.76], [-9.36, 3.28, 12.97], [-10.02, 6.56, 12.97], [-7.04, 3.28, 13.82], [-6.38, 6.56, 13.82], [-10.43, 6.56, 15.04], [-8.94, 3.28, 15.04], [-11.92, 3.28, 15.04], [-7.45, 6.56, 15.04], [-10.85, 2.07, 15.04], [-8.53, 1.21, 15.04], [-10.85, 4.49, 15.04], [-8.53, 5.34, 15.04], [-6.38, 0.0, 16.25], [-7.04, 3.28, 16.25], [-10.02, 6.56, 17.1], [-9.36, 3.28, 17.1], [-7.45, 3.28, 18.32], [-11.92, 6.56, 18.32], [-8.94, 6.56, 18.32], [-10.43, 3.28, 18.32], [-7.87, 5.34, 18.32], [-11.51, 4.49, 18.32], [-7.87, 1.21, 18.32], [-11.51, 2.07, 18.32], [-9.36, 3.28, 19.53], [-10.02, 6.56, 19.53], [-7.04, 3.28, 20.38], [-6.38, 6.56, 20.38], [-10.45, 0.01, 21.54], [-8.95, 3.29, 21.56], [-0.0, 3.28, 21.6], [-7.47, 6.55, 21.56], [-10.84, 2.08, 21.61], [-8.53, 1.22, 21.62], [-10.86, 4.5, 21.61], [-8.55, 5.35, 21.59], [-6.41, 6.51, 22.79], [-6.97, 3.29, 22.87], [-10.07, 6.54, 23.68], [-9.35, 3.35, 23.7], [-7.42, 3.26, 24.93], [-0.04, 0.02, 24.79], [-8.97, 0.03, 24.84], [-10.35, 3.29, 24.94], [-7.9, 5.35, 24.99], [-11.41, 4.54, 25.11], [-7.87, 1.21, 24.69], [-11.46, 2.08, 25.03], [-9.29, 3.1, 26.16], [-9.92, 0.04, 26.2], [-2.57, 5.73, 37.51], [-5.88, 5.73, 37.08], [-3.84, 4.1, 35.27], [-7.09, 4.09, 34.77], [-5.22, 5.74, 32.8], [-2.48, 4.1, 32.37], [-6.59, 4.13, 30.33], [-3.86, 5.69, 30.03], [-2.14, 3.82, 28.11], [-5.15, 4.8, 27.5], [-8.53, 0.82, 37.51], [-11.85, 0.81, 37.08], [-9.8, 5.74, 35.27], [-1.13, 5.73, 34.77], [-11.18, 0.82, 32.8], [-8.44, 5.74, 32.37], [-0.64, 5.78, 30.31], [-9.82, 0.85, 30.03], [-8.0, 6.14, 27.77], [-11.37, 5.16, 27.52], [-2.57, 2.46, 37.51], [-5.88, 2.45, 37.08], [-3.84, 0.82, 35.27], [-7.09, 0.82, 34.77], [-5.22, 2.46, 32.8], [-2.48, 0.82, 32.37], [-6.6, 0.77, 30.31], [-3.89, 2.36, 29.99], [-2.05, 0.42, 27.77], [-5.41, 1.4, 27.52], [-8.53, 4.09, 37.51], [-11.85, 4.09, 37.08], [-9.8, 2.46, 35.27], [-1.13, 2.46, 34.77], [-11.18, 4.1, 32.8], [-8.44, 2.46, 32.37], [-0.63, 2.42, 30.33], [-9.86, 4.19, 29.99], [-8.11, 2.74, 28.11], [-11.12, 1.74, 27.49]], "relaxed_positions_A": [[-1.24, 3.28, 7.29], [-0.25, 0.0, 7.29], [-4.54, 6.56, 8.53], [-2.91, 3.28, 8.53], [-6.0, 3.28, 8.35], [-1.46, 6.55, 8.35], [-4.85, 2.09, 8.34], [-2.6, 1.18, 8.35], [-4.85, 4.46, 8.34], [-2.6, 5.37, 8.34], [-0.48, 6.56, 9.7], [-1.02, 3.28, 9.7], [-4.08, 6.56, 10.55], [-3.38, 3.28, 10.55], [-1.47, 3.28, 11.75], [-5.98, 6.56, 11.75], [-2.99, 6.56, 11.76], [-4.46, 3.28, 11.76], [-1.92, 5.34, 11.76], [-5.53, 4.49, 11.76], [-1.92, 1.21, 11.76], [-5.54, 2.06, 11.76], [-3.4, 3.28, 12.97], [-4.06, 6.56, 12.97], [-1.08, 3.28, 13.82], [-0.41, 6.56, 13.82], [-4.47, 6.56, 15.04], [-2.98, 3.28, 15.04], [-5.96, 3.28, 15.04], [-1.49, 6.56, 15.04], [-4.89, 2.07, 15.04], [-2.57, 1.21, 15.04], [-4.89, 4.49, 15.04], [-2.57, 5.34, 15.04], [-0.41, 0.0, 16.25], [-1.08, 3.28, 16.25], [-4.06, 6.56, 17.1], [-3.4, 3.28, 17.1], [-1.49, 3.28, 18.32], [-5.96, 6.56, 18.32], [-2.98, 6.56, 18.32], [-4.47, 3.28, 18.32], [-1.9, 5.34, 18.32], [-5.55, 4.49, 18.32], [-1.9, 1.21, 18.32], [-5.55, 2.07, 18.32], [-3.4, 3.28, 19.53], [-4.06, 6.56, 19.53], [-1.08, 3.28, 20.38], [-0.41, 6.56, 20.38], [-4.49, 6.55, 21.59], [-2.98, 3.28, 21.61], [-5.96, 3.28, 21.6], [-1.5, 0.0, 21.58], [-4.89, 2.06, 21.59], [-2.58, 1.21, 21.59], [-4.88, 4.48, 21.59], [-2.57, 5.34, 21.59], [-0.43, 0.05, 22.78], [-1.04, 3.27, 22.85], [-4.1, 0.02, 23.68], [-3.41, 3.25, 23.68], [-1.47, 3.33, 24.97], [-5.99, 6.54, 24.85], [-3.0, 6.54, 24.86], [-4.41, 3.29, 24.94], [-1.91, 5.37, 24.64], [-5.52, 4.48, 25.02], [-1.96, 1.23, 24.98], [-5.44, 2.03, 25.05], [-3.32, 3.49, 26.14], [-3.99, 6.49, 26.17], [-7.2, 3.28, 7.29], [-6.21, 0.0, 7.29], [-10.51, 6.56, 8.53], [-8.87, 3.28, 8.53], [-0.04, 3.28, 8.35], [-7.42, 6.55, 8.35], [-10.82, 2.09, 8.34], [-8.56, 1.18, 8.35], [-10.82, 4.46, 8.34], [-8.56, 5.37, 8.34], [-6.44, 6.56, 9.7], [-6.98, 3.28, 9.7], [-10.04, 6.56, 10.55], [-9.34, 3.28, 10.55], [-7.43, 3.28, 11.75], [-0.02, 6.56, 11.75], [-8.95, 6.56, 11.76], [-10.43, 3.28, 11.76], [-7.88, 5.34, 11.76], [-11.5, 4.49, 11.76], [-7.88, 1.21, 11.76], [-11.5, 2.06, 11.76], [-9.36, 3.28, 12.97], [-10.02, 6.56, 12.97], [-7.04, 3.28, 13.82], [-6.38, 6.56, 13.82], [-10.43, 6.56, 15.04], [-8.94, 3.28, 15.04], [-11.92, 3.28, 15.04], [-7.45, 6.56, 15.04], [-10.85, 2.07, 15.04], [-8.53, 1.21, 15.04], [-10.85, 4.49, 15.04], [-8.53, 5.34, 15.04], [-6.38, 0.0, 16.25], [-7.04, 3.28, 16.25], [-10.02, 6.56, 17.1], [-9.36, 3.28, 17.1], [-7.45, 3.28, 18.32], [-11.92, 6.56, 18.32], [-8.94, 6.56, 18.32], [-10.43, 3.28, 18.32], [-7.87, 5.34, 18.32], [-11.51, 4.49, 18.32], [-7.87, 1.21, 18.32], [-11.51, 2.07, 18.32], [-9.36, 3.28, 19.53], [-10.02, 6.56, 19.53], [-7.04, 3.28, 20.38], [-6.38, 6.56, 20.38], [-10.45, 0.01, 21.59], [-8.94, 3.28, 21.61], [-0.0, 3.28, 21.6], [-7.47, 6.55, 21.58], [-10.84, 2.08, 21.59], [-8.53, 1.21, 21.59], [-10.86, 4.5, 21.59], [-8.54, 5.34, 21.59], [-6.39, 6.51, 22.78], [-7.0, 3.28, 22.85], [-10.07, 6.54, 23.68], [-9.37, 3.31, 23.68], [-7.44, 3.23, 24.97], [-0.03, 0.02, 24.85], [-8.96, 0.02, 24.86], [-10.37, 3.27, 24.94], [-7.92, 5.33, 24.98], [-11.4, 4.53, 25.05], [-7.87, 1.19, 24.64], [-11.49, 2.08, 25.02], [-9.29, 3.07, 26.14], [-9.96, 0.07, 26.17], [-2.6, 5.73, 37.53], [-5.92, 5.73, 37.11], [-3.87, 4.1, 35.3], [-7.12, 4.09, 34.79], [-5.25, 5.74, 32.82], [-2.52, 4.1, 32.39], [-6.64, 4.13, 30.38], [-3.87, 5.7, 30.06], [-2.17, 3.82, 28.09], [-5.19, 4.74, 27.56], [-8.56, 0.81, 37.53], [-11.88, 0.81, 37.11], [-9.83, 5.74, 35.3], [-1.16, 5.73, 34.79], [-11.22, 0.82, 32.82], [-8.48, 5.74, 32.39], [-0.66, 5.76, 30.36], [-9.83, 0.86, 30.06], [-7.99, 6.11, 27.84], [-11.36, 5.21, 27.55], [-2.6, 2.45, 37.53], [-5.92, 2.45, 37.11], [-3.87, 0.82, 35.3], [-7.12, 0.81, 34.79], [-5.25, 2.46, 32.82], [-2.52, 0.82, 32.39], [-6.62, 0.8, 30.36], [-3.92, 2.39, 29.99], [-2.02, 0.44, 27.84], [-5.4, 1.35, 27.55], [-8.56, 4.09, 37.53], [-11.88, 4.09, 37.11], [-9.83, 2.46, 35.3], [-1.16, 2.45, 34.79], [-11.22, 4.1, 32.82], [-8.48, 2.46, 32.39], [-0.68, 2.43, 30.38], [-9.88, 4.16, 29.99], [-8.13, 2.74, 28.09], [-11.16, 1.82, 27.56]], "largest_force_eV_per_A": 0.041}, "run_times": ["structure search with the learned potential PET-MAD and D3 (184 atoms): 504 s on 16 vCPUs (AMD EPYC).", "r²SCAN+rVV10 potentials and edges of a bulk crystal in our DFT code (12 atoms): 7 s on 16 vCPUs (AMD EPYC).", "HSE06 band edges of a bulk crystal in our DFT code (12 atoms): 29 s on 16 vCPUs (Intel Xeon).", "r²SCAN+rVV10 relaxation of a slab in our DFT code, 3 runs (40 to 184 atoms): 88 to 1,596 s each on 16 vCPUs (Intel Xeon).", "r²SCAN+rVV10 single point of a slab in our DFT code (184 atoms): 423 s on 60 vCPUs (Intel Xeon).", "r²SCAN+rVV10 single point of a slab in our DFT code, 2 runs (40 to 144 atoms): 113 to 279 s each on 16 vCPUs (Intel Xeon)."]}